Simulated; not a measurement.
{"material": "P6₃/mmc Tm(10-11) on Fm-3m CaF₂(111)", "family": "metals on semiconductors and insulators", "design": {"substrate": "CaF2", "film": "Tm", "fit": 1}, "method": "One abrupt interface between two stoichiometric slabs in vacuum, at 0 K, with the film strained to the substrate. Indices are on the axes of each space group's standard setting. Each crystal was relaxed beforehand in r²SCAN+rVV10 in VASP. The learned potential PET-MAD ranked its faces and endings, and with D3 chose the arrangement, and but for magnetic metals and some other magnets set the film's thinning and inner displacements and each slab's far face, which DFT holds as they are. r²SCAN+rVV10 in our DFT code (PAW, 480 eV, dipole correction) relaxed up to 6 Å on each side of the interface, and the same atoms of each slab alone, for up to three pairs of endings. The values are those of the pair with the highest work of separation less the cost of its two cuts, which is the potential's less what the bare slabs gain in DFT. Band edges are those of the unstrained bulk crystals in HSE06, plus any spin–orbit shift from r²SCAN in VASP, lined up by the atoms' potentials in each slab's middle, and followed to the interface along any field there.", "check_against_measurements": {"summary": "The barriers were compared with published measurements on 249 pairs, whatever face was measured and with a pair's two barriers related by its measured gap, and were 0.45 eV off for electrons and 0.53 for holes (root mean square), with the largest misses on wide gaps. Their differences between two substrates under one metal beat predicting none, though for electrons only narrowly without the gaps of over 5 eV, but those between two metals on one substrate didn't: they were 0.44 eV off against 0.38, though 70% of those measured at 0.2 eV or more had the right sign. The works were compared with those of 62 pairs, mostly from liquid drops on ceramics or glass and then raised by 28% (the median by which the solid metals' calculated surface energies exceed their liquids' measured surface tensions), and were 0.76 J/m² too high on average, most of all on nitrides, SiC and diamond, and their differences were worse than predicting none (1.04 against 0.54 J/m²). The dipole is unchecked. Where two metals' barriers were calculated to differ by 0.65 eV or more, the measured difference was typically a third of that, so a ranking of metals is the calculation's, and may not hold in real contacts. The 25 electron barriers that were calculated at 0.6 eV or less, with 1.5 eV or more for holes, were 0.5 eV too low on average. About a fifth of the library was added after this comparison: most of its magnets, ordered alloys and semimetals, every crystal of over 24 atoms, and those with Pr, Nd or a noble gas. Eleven electron barriers with those metals, seven of them Cr's, were then 0.77 eV off, or 0.43 without Cr on BN, which was 2.2 eV too low. Three more were stopped unfinished.", "properties": {"electron barrier": {"bar": "missed, with an error in a change of substrate of 0.63 eV, against a bar of 0.40 and 1.31 for predicting no change", "least_change_taken_as_resolved": "0.65 eV"}, "hole barrier": {"bar": "missed, with an error in a change of substrate of 0.80 eV, against a bar of 0.40 and 1.71 for predicting no change", "least_change_taken_as_resolved": "0.8 eV"}}, "failed": {"a barrier's change between two metals on one substrate": "an error of 0.44 eV, against a bar of 0.40 and 0.38 for predicting no change", "work of separation": "an error in a change of 1.04 J/m², against a bar of 0.45 and 0.54 for predicting no change"}}, "known_limit": "Against measurements of liquid metals on crystals with a gap, this method's works of separation did worse than predicting no change. They are those of ideal, clean faces, and can be many times the measured ones, above all on diamond, SiC and nitrides. Where our DFT code holds a lanthanide's 4f shell in the core, it uses pslibrary's PAW files with an added f projector. That projector was set by agreement with VASP, so a repeat in VASP isn't wholly independent. Our DFT code often warns that a k-mesh, which is shifted off Γ, lacks the crystal's symmetry. For 107 bulk crystals with that warning, the HSE06 gaps were within 0.1 eV of VASP's. Its effect on the slabs is untested.", "warnings": ["The 4f electrons of Tm are held in the core, as for a trivalent atom, by pslibrary's PAW files with an added f projector that was set by agreement with VASP.", "Nothing tests how far the two crystals would react in time, or whether this interface could be grown. Other faces, endings or oxygen contents can give very different values."], "substrate": {"formula": "CaF2", "space_group": "Fm-3m", "lattice_lengths_A": [5.427, 5.427, 5.427], "face": "(111)", "cells_in_the_ending": 1, "outer_planes_before_relaxing": "F, Ca at 0.8 Å, F at 1.6 Å", "on_the_relaxed_bare_face": "each element's outermost atom lies at a depth of 0.0 Å for F and 0.8 Å for Ca", "hse06_gap_eV": 9.49, "r2scan_rvv10_gap_without_spin_orbit_coupling_eV": 7.94, "spin_orbit_coupling_included": false, "bare_ionisation_energy_eV": 9.65, "bare_electron_affinity_eV": 0.16}, "film": {"formula": "Tm", "space_group": "P6_3/mmc", "lattice_lengths_A": [3.548, 3.548, 5.491], "face": "(10-11)", "cells_in_the_ending": 1, "outer_planes_before_relaxing": "Tm, Tm at 0.4 Å, Tm at 2.7 Å", "note": "The lattice lengths are the unstrained crystal's, and the bare levels the strained film's.", "bare_work_function_eV": 3.33}, "fit": "4 cells of Tm(10-11) on 7 of CaF₂(111), with [11-2-3] along [1-21], in 89.3 Å² and 166 atoms; the film is strained by +2.8% and −2.7% in the plane and −0.1% along its normal", "values": {"electron_barrier_eV": 1.73, "hole_barrier_eV": 7.77, "work_of_separation_J_per_m2": 0.89, "shortest_distance_across_A": 2.23, "interface_dipole_eV": 1.44}, "standard_errors": {}, "definitions": {"electron_barrier_eV": "The substrate's conduction edge less the Fermi level.", "hole_barrier_eV": "The Fermi level less the substrate's valence edge.", "work_of_separation_J_per_m2": "The energy to part the interface into two relaxed slabs, with the film still strained.", "shortest_distance_across_A": "The shortest distance between an atom of the substrate and one of the film.", "interface_dipole_eV": "How far joining raises the film's levels against the substrate's, from where a common vacuum level puts them."}, "search": ["the learned potential PET-MAD, with D3's dispersion, relaxed 32 placings, and has a work of separation of 1.18 J/m² for this one", "CaF₂ ends, before relaxing and in one cell of its face, in F, Ca at 0.8 Å, F at 1.6 Å", "Tm ends, before relaxing and in one cell of its face, in Tm, Tm at 0.4 Å, Tm at 2.7 Å", "the potential has no spin, and was given Y in place of Tm"], "other_endings": [], "bonding": "shortest distance across 2.23 Å (Tm–F, the film's atom first); contacts within 1.17 times their covalent radii and 0.7 Å of both atoms' shortest: Tm–F 7.8 per nm² at 2.23–2.38 Å, Tm–Ca 1.1 per nm² at 3.88 Å", "structure": {"cell_A": [[0.0, 6.647, 0.0], [-13.431, -3.323, 0.0], [0.0, 0.0, 44.8]], "symbols": "F Ca F F Ca F F Ca F F Ca F F Ca F F Ca F F Ca F F Ca F F Ca F F Ca F F Ca F F Ca F F Ca F F Ca F F Ca F F Ca F F Ca F F Ca F F Ca F F Ca F F Ca F F Ca F F Ca F F Ca F F Ca F F Ca F F Ca F F Ca F F Ca F F Ca F F Ca F F Ca F F Ca F F Ca F F Ca F F Ca F F Ca F F Ca F F Ca F F Ca F F Ca F F Ca F Tm Tm Tm Tm Tm Tm Tm Tm Tm Tm Tm Tm Tm Tm Tm Tm Tm Tm Tm Tm Tm Tm Tm Tm Tm Tm Tm Tm Tm Tm Tm Tm Tm Tm Tm Tm Tm Tm Tm Tm", "substrate_atoms": 126, "positions_from_the_learned_potential_A": [[-11.51, 0.0, 6.83], [-9.59, 1.11, 7.64], [-11.51, 2.22, 8.43], [-9.59, 1.11, 9.97], [-11.52, 2.21, 10.76], [-11.51, -0.0, 11.54], [-11.51, 2.22, 13.11], [-11.51, -0.0, 13.9], [-9.59, 1.11, 14.68], [-11.51, -0.0, 16.25], [-9.59, 1.11, 17.03], [-11.51, 2.22, 17.81], [-9.59, 1.1, 19.44], [-11.5, 2.2, 20.13], [-11.5, -0.05, 21.02], [-11.49, 2.15, 22.62], [-11.53, -0.09, 23.29], [-9.61, 0.89, 24.32], [-7.67, 0.0, 6.83], [-5.75, 1.11, 7.64], [-7.67, 2.22, 8.43], [-5.76, 1.11, 9.97], [-7.68, 2.21, 10.76], [-7.67, -0.0, 11.54], [-7.67, 2.22, 13.11], [-7.67, 0.0, 13.9], [-5.76, 1.11, 14.68], [-7.67, 0.0, 16.25], [-5.76, 1.11, 17.03], [-7.67, 2.22, 17.81], [-5.77, 1.13, 19.45], [-7.69, 2.24, 20.12], [-7.7, 0.05, 21.02], [-7.7, 2.33, 22.74], [-7.66, 0.09, 23.25], [-5.77, 1.2, 24.31], [-9.59, 3.33, 6.83], [-7.67, 4.43, 7.64], [-9.59, -1.11, 8.43], [-7.67, 4.43, 9.97], [-9.6, -1.11, 10.76], [-9.59, 3.32, 11.54], [-9.59, -1.11, 13.11], [-9.59, 3.32, 13.9], [-7.67, 4.43, 14.68], [-9.59, 3.32, 16.25], [-7.67, 4.43, 17.03], [-9.59, -1.11, 17.81], [-7.68, 4.45, 19.46], [-9.6, -1.13, 20.12], [-9.59, 3.31, 21.07], [-9.57, -1.18, 22.68], [-9.65, 3.3, 23.43], [-7.38, 4.74, 24.35], [-3.83, 0.0, 6.83], [-1.92, 1.11, 7.64], [-3.83, 2.22, 8.43], [-1.92, 1.11, 9.97], [-3.84, 2.21, 10.76], [-3.84, -0.0, 11.54], [-3.84, 2.22, 13.11], [-3.84, 0.0, 13.9], [-1.92, 1.11, 14.68], [-3.84, 0.0, 16.25], [-1.92, 1.11, 17.03], [-3.84, 2.22, 17.81], [-1.91, 1.1, 19.43], [-3.84, 2.22, 20.11], [-3.83, 0.03, 21.0], [-3.84, 2.25, 22.61], [-3.85, 0.05, 23.28], [-1.95, 1.03, 24.26], [-5.75, 3.33, 6.83], [-3.84, 4.43, 7.64], [-5.75, -1.11, 8.43], [-3.84, 4.43, 9.97], [-5.76, -1.11, 10.76], [-5.76, 3.32, 11.54], [-5.76, -1.11, 13.11], [-5.76, 3.32, 13.9], [-3.84, 4.43, 14.68], [-5.76, 3.32, 16.25], [-3.84, 4.43, 17.03], [-5.76, -1.11, 17.81], [-3.85, 4.44, 19.45], [-5.75, -1.09, 20.11], [-5.78, 3.34, 21.03], [-5.72, -1.03, 22.56], [-5.71, 3.41, 23.31], [-3.74, 4.54, 24.19], [-13.43, -3.32, 6.83], [-11.51, -2.22, 7.64], [-13.43, -1.11, 8.43], [-11.51, -2.22, 9.97], [-0.0, 2.21, 10.76], [-13.43, 3.32, 11.54], [-13.43, -1.11, 13.11], [0.0, 0.0, 13.9], [-11.51, -2.22, 14.68], [0.0, 0.0, 16.25], [-11.51, -2.22, 17.03], [-13.43, -1.11, 17.81], [-11.5, -2.23, 19.44], [-13.43, -1.12, 20.1], [-13.41, 3.3, 20.99], [-0.03, 2.17, 22.58], [-0.04, 6.59, 23.24], [-11.65, -2.38, 24.26], [-1.91, 3.33, 6.83], [-13.43, 1.11, 7.64], [-1.91, 5.54, 8.43], [-13.43, 1.11, 9.97], [-1.92, 5.54, 10.76], [-1.92, 3.32, 11.54], [-1.92, 5.54, 13.11], [-1.92, 3.32, 13.9], [-13.43, 1.11, 14.68], [-1.92, 3.32, 16.25], [0.0, 4.43, 17.03], [-1.92, 5.54, 17.81], [-13.42, 1.09, 19.45], [-1.92, 5.53, 20.11], [-1.92, 3.31, 20.99], [-1.93, 5.53, 22.55], [-1.9, 3.31, 23.28], [-13.41, 1.1, 24.19], [-7.35, 2.19, 37.97], [-8.29, -1.12, 37.59], [-9.44, 1.15, 35.33], [-10.36, -2.17, 34.89], [-8.17, -0.74, 32.47], [-9.08, 2.56, 32.05], [-10.27, -1.67, 29.69], [-7.77, 0.6, 29.26], [-9.0, 3.1, 27.39], [-9.78, 0.05, 26.49], [-10.71, 3.02, 37.97], [-11.65, -0.29, 37.59], [-12.8, 1.98, 35.33], [-0.29, 1.99, 34.89], [-11.53, 0.09, 32.47], [-12.44, 3.39, 32.05], [-0.17, 2.39, 29.55], [-11.23, 1.61, 29.26], [-12.01, -2.48, 26.6], [-13.34, 0.8, 26.48], [-0.63, 0.53, 37.97], [-1.58, 3.87, 37.59], [-2.73, -0.51, 35.33], [-3.64, 2.82, 34.89], [-1.46, 4.25, 32.47], [-2.37, 0.9, 32.05], [-3.51, 3.09, 29.58], [-1.12, 5.73, 29.18], [-2.04, 1.23, 26.6], [-3.43, 4.49, 26.47], [-3.99, 1.36, 37.97], [-4.94, 4.7, 37.59], [-6.09, 0.32, 35.33], [-7.0, 3.65, 34.89], [-4.81, 5.08, 32.47], [-5.72, 1.73, 32.05], [-6.8, 3.92, 29.7], [-4.42, -0.18, 29.15], [-5.7, 1.73, 26.64], [-6.71, -1.58, 26.51]], "relaxed_positions_A": [[-11.51, 0.0, 6.83], [-9.59, 1.11, 7.64], [-11.51, 2.22, 8.43], [-9.59, 1.11, 9.97], [-11.52, 2.21, 10.76], [-11.51, -0.0, 11.54], [-11.51, 2.22, 13.11], [-11.51, 0.0, 13.9], [-9.59, 1.11, 14.68], [-11.51, 0.0, 16.25], [-9.59, 1.11, 17.03], [-11.51, 2.22, 17.81], [-9.59, 1.09, 19.38], [-11.49, 2.2, 20.18], [-11.51, -0.04, 20.95], [-11.48, 2.15, 22.54], [-11.54, -0.11, 23.27], [-9.64, 0.89, 24.15], [-7.67, 0.0, 6.83], [-5.75, 1.11, 7.64], [-7.67, 2.22, 8.43], [-5.76, 1.11, 9.97], [-7.68, 2.21, 10.76], [-7.67, -0.0, 11.54], [-7.67, 2.22, 13.11], [-7.67, 0.0, 13.9], [-5.76, 1.11, 14.68], [-7.67, 0.0, 16.25], [-5.76, 1.11, 17.03], [-7.67, 2.22, 17.81], [-5.77, 1.12, 19.38], [-7.7, 2.25, 20.18], [-7.7, 0.05, 20.97], [-7.71, 2.35, 22.58], [-7.65, 0.13, 23.26], [-5.77, 1.24, 24.14], [-9.59, 3.33, 6.83], [-7.67, 4.43, 7.64], [-9.59, -1.11, 8.43], [-7.67, 4.43, 9.97], [-9.6, -1.11, 10.76], [-9.59, 3.32, 11.54], [-9.59, -1.11, 13.11], [-9.59, 3.32, 13.9], [-7.67, 4.43, 14.68], [-9.59, 3.32, 16.25], [-7.67, 4.43, 17.03], [-9.59, -1.11, 17.81], [-7.67, 4.46, 19.39], [-9.6, -1.14, 20.19], [-9.6, 3.3, 20.95], [-9.59, -1.22, 22.57], [-9.61, 3.28, 23.57], [-7.38, 4.76, 24.2], [-3.83, 0.0, 6.83], [-1.92, 1.11, 7.64], [-3.83, 2.22, 8.43], [-1.92, 1.11, 9.97], [-3.84, 2.21, 10.76], [-3.84, -0.0, 11.54], [-3.84, 2.22, 13.11], [-3.84, 0.0, 13.9], [-1.92, 1.11, 14.68], [-3.84, 0.0, 16.25], [-1.92, 1.11, 17.03], [-3.84, 2.22, 17.81], [-1.91, 1.1, 19.37], [-3.84, 2.23, 20.15], [-3.82, 0.03, 20.93], [-3.83, 2.25, 22.5], [-3.88, 0.07, 23.3], [-1.97, 1.01, 24.14], [-5.75, 3.33, 6.83], [-3.84, 4.43, 7.64], [-5.75, -1.11, 8.43], [-3.84, 4.43, 9.97], [-5.76, -1.11, 10.76], [-5.76, 3.32, 11.54], [-5.76, -1.11, 13.11], [-5.76, 3.32, 13.9], [-3.84, 4.43, 14.68], [-5.76, 3.32, 16.25], [-3.84, 4.43, 17.03], [-5.76, -1.11, 17.81], [-3.84, 4.44, 19.38], [-5.75, -1.08, 20.15], [-5.76, 3.35, 20.94], [-5.72, -1.01, 22.46], [-5.71, 3.42, 23.29], [-3.73, 4.55, 24.06], [-13.43, -3.32, 6.83], [-11.51, -2.22, 7.64], [-13.43, -1.11, 8.43], [-11.51, -2.22, 9.97], [-0.0, 2.21, 10.76], [-13.43, 3.32, 11.54], [-13.43, -1.11, 13.11], [0.0, 0.0, 13.9], [-11.51, -2.22, 14.68], [0.0, 0.0, 16.25], [-11.51, -2.22, 17.03], [-13.43, -1.11, 17.81], [-11.51, -2.23, 19.37], [-13.43, -1.13, 20.14], [-13.42, 3.29, 20.93], [-0.03, 2.14, 22.49], [-0.06, 6.57, 23.24], [-11.67, -2.41, 24.18], [-1.91, 3.33, 6.83], [-13.43, 1.11, 7.64], [-1.91, 5.54, 8.43], [-13.43, 1.11, 9.97], [-1.92, 5.54, 10.76], [-1.92, 3.32, 11.54], [-1.92, 5.54, 13.11], [-1.92, 3.32, 13.9], [-13.43, 1.11, 14.68], [-1.92, 3.32, 16.25], [0.0, 4.43, 17.03], [-1.92, 5.54, 17.81], [-13.42, 1.09, 19.38], [-1.92, 5.53, 20.15], [-1.91, 3.31, 20.91], [-1.93, 5.52, 22.46], [-1.9, 3.27, 23.27], [-13.42, 1.07, 24.06], [-7.32, 2.23, 37.5], [-8.26, -1.08, 37.12], [-9.41, 1.19, 34.86], [-10.33, -2.13, 34.42], [-8.14, -0.7, 32.0], [-9.05, 2.6, 31.58], [-10.27, -1.51, 29.36], [-7.71, 0.6, 28.98], [-9.0, 3.1, 27.4], [-9.84, 0.18, 26.33], [-10.67, 3.06, 37.5], [-11.62, -0.24, 37.12], [-12.77, 2.02, 34.86], [-0.25, 2.03, 34.42], [-11.5, 0.13, 32.0], [-12.41, 3.43, 31.58], [-0.18, 2.37, 29.29], [-11.31, 1.66, 28.97], [-11.98, -2.43, 26.45], [-13.4, 0.74, 26.29], [-0.6, 0.57, 37.5], [-1.55, 3.91, 37.12], [-2.7, -0.47, 34.86], [-3.61, 2.86, 34.42], [-1.42, 4.29, 32.0], [-2.33, 0.94, 31.58], [-3.5, 3.12, 29.31], [-1.15, 5.72, 28.89], [-2.09, 1.26, 26.42], [-3.47, 4.4, 26.27], [-3.96, 1.4, 37.5], [-4.9, 4.74, 37.12], [-6.05, 0.36, 34.86], [-6.97, 3.69, 34.42], [-4.78, 5.12, 32.0], [-5.69, 1.77, 31.58], [-6.72, 3.97, 29.44], [-4.38, -0.14, 28.77], [-5.78, 1.78, 26.45], [-6.81, -1.62, 26.34]], "largest_force_eV_per_A": 0.07}, "run_times": ["structure search with the learned potential PET-MAD and D3 (166 atoms): 237 s on 16 vCPUs (Intel Xeon).", "r²SCAN+rVV10 potentials and edges of a bulk crystal in our DFT code (3 atoms): 9 s on 16 vCPUs (Intel Xeon).", "HSE06 band edges of a bulk crystal in our DFT code (3 atoms): 5 s on 16 vCPUs (Intel Xeon).", "r²SCAN+rVV10 relaxation of a slab in our DFT code (166 atoms): 5,818 s on 16 vCPUs (Intel Xeon).", "r²SCAN+rVV10 relaxation of a slab in our DFT code, 3 runs (40 to 166 atoms): 114 to 1,643 s each on 16 vCPUs (AMD EPYC, Intel Xeon).", "r²SCAN+rVV10 single point of a slab in our DFT code (166 atoms): 587 s on 60 vCPUs (Intel Xeon).", "r²SCAN+rVV10 single point of a slab in our DFT code, 2 runs (40 to 126 atoms): 163 to 224 s each on 16 vCPUs (AMD EPYC, Intel Xeon)."]}